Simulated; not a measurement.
{"formula": "La4Zr3O12", "space_group": "P-1", "property": "infrared spectrum", "method": {"name": "r²SCAN, from the harmonic vibrations at Γ and the Born charges", "program": "dft", "known_error": "In our tests of r²SCAN on 200 measured infrared and Raman lines of 41 crystals, half of the frequencies were within 1.6% and nine in ten within 7%, soft ones worst, but no intensity was compared with a measurement."}, "notes": ["By symmetry, the optical modes are 27Ag, seen in Raman spectra alone; and 27Au, seen in infrared spectra alone.", "Only a few kinds of bond are examined in naming a mode's motion, so it may also stretch others.", "The lines are at their harmonic, transverse frequencies. Stability away from Γ wasn't calculated. Intensities are areas, averaged over directions and for a mole of the formula as it's written. A relative one has the largest as 100, and is null where symmetry forbids the line. Only the main shares of the kinetic energy are given.", "The remaining notes are on the crystal's structure and ground state.", "The gap in r²SCAN is typically 20 to 30% too narrow, by our tests."], "caution": "Some of these results are doubtful; see the notes after them.", "structure": {"cell": {"a": 6.545, "b": 6.63, "c": 6.856, "alpha": 99.53, "beta": 97.07, "gamma": 100.71}, "sites": [["La", "2i", 0.2941, 0.1359, 0.6011], ["La", "2i", 0.3801, 0.701, 0.871], ["Zr", "1a", 0, 0, 0], ["Zr", "2i", 0.1546, 0.5958, 0.3372], ["O", "2i", 0.006, 0.3111, 0.1427], ["O", "2i", 0.0803, 0.8875, 0.2807], ["O", "2i", 0.1611, 0.4363, 0.5769], ["O", "2i", 0.3059, 0.0599, 0.9381], ["O", "2i", 0.3943, 0.8055, 0.5568], ["O", "2i", 0.4108, 0.5848, 0.1891]], "relaxed_in": "r²SCAN", "starting_structure": "a guess, made by putting other elements into another crystal's structure, and relaxing or resizing it with learned potentials"}, "values": {"infrared_active_lines": 27, "strongest_line_cm-1": 284, "its_intensity_km_per_mol": 2981, "total_intensity_km_per_mol": 21353, "highest_polar_longitudinal_frequency_cm-1": 678, "lines": [{"frequency_cm-1": 93, "symmetry": "Ag", "relative_intensity": null, "raman_active": true, "kinetic_energy": "La 72%, Zr 16%"}, {"frequency_cm-1": 94, "symmetry": "Au", "relative_intensity": 3, "raman_active": false, "kinetic_energy": "La 62%, Zr 30%"}, {"frequency_cm-1": 114, "symmetry": "Ag", "relative_intensity": null, "raman_active": true, "kinetic_energy": "La 90%"}, {"frequency_cm-1": 118, "symmetry": "Ag", "relative_intensity": null, "raman_active": true, "kinetic_energy": "La 85%"}, {"frequency_cm-1": 120, "symmetry": "Au", "relative_intensity": 8, "raman_active": false, "kinetic_energy": "La 53%, O 24%, Zr 24%"}, {"frequency_cm-1": 127, "symmetry": "Au", "relative_intensity": 0, "raman_active": false, "kinetic_energy": "La 45%, Zr 32%, O 23%"}, {"frequency_cm-1": 131, "symmetry": "Au", "relative_intensity": 1, "raman_active": false, "kinetic_energy": "La 69%, Zr 22%"}, {"frequency_cm-1": 137, "symmetry": "Ag", "relative_intensity": null, "raman_active": true, "kinetic_energy": "La 75%, Zr 16%"}, {"frequency_cm-1": 154, "symmetry": "Ag", "relative_intensity": null, "raman_active": true, "kinetic_energy": "La 72%, Zr 16%"}, {"frequency_cm-1": 164, "symmetry": "Au", "relative_intensity": 16, "raman_active": false, "kinetic_energy": "Zr 47%, La 37%, O 15%"}, {"frequency_cm-1": 172, "symmetry": "Ag", "relative_intensity": null, "raman_active": true, "kinetic_energy": "La 50%, Zr 29%, O 21%"}, {"frequency_cm-1": 178, "symmetry": "Au", "relative_intensity": 21, "raman_active": false, "kinetic_energy": "La 49%, O 30%, Zr 21%"}, {"frequency_cm-1": 182, "symmetry": "Ag", "relative_intensity": null, "raman_active": true, "kinetic_energy": "La 76%"}, {"frequency_cm-1": 187, "symmetry": "Au", "relative_intensity": 29, "raman_active": false, "kinetic_energy": "Zr 48%, O 33%, La 20%"}, {"frequency_cm-1": 209, "symmetry": "Ag", "relative_intensity": null, "raman_active": true, "kinetic_energy": "O 45%, Zr 31%, La 24%"}, {"frequency_cm-1": 210, "symmetry": "Au", "relative_intensity": 15, "raman_active": false, "kinetic_energy": "Zr 38%, La 38%, O 24%"}, {"frequency_cm-1": 226, "symmetry": "Ag", "relative_intensity": null, "raman_active": true, "kinetic_energy": "O 56%, Zr 25%, La 19%"}, {"frequency_cm-1": 235, "symmetry": "Au", "relative_intensity": 38, "raman_active": false, "kinetic_energy": "Zr 46%, O 41%"}, {"frequency_cm-1": 242, "symmetry": "Au", "relative_intensity": 2, "raman_active": false, "kinetic_energy": "O 84%"}, {"frequency_cm-1": 248, "symmetry": "Au", "relative_intensity": 75, "raman_active": false, "kinetic_energy": "Zr 46%, O 35%, La 19%"}, {"frequency_cm-1": 249, "symmetry": "Ag", "relative_intensity": null, "raman_active": true, "kinetic_energy": "O 73%, Zr 21%"}, {"frequency_cm-1": 253, "symmetry": "Ag", "relative_intensity": null, "raman_active": true, "kinetic_energy": "O 72%, Zr 23%"}, {"frequency_cm-1": 273, "symmetry": "Au", "relative_intensity": 79, "raman_active": false, "kinetic_energy": "O 82%"}, {"frequency_cm-1": 277, "symmetry": "Ag", "relative_intensity": null, "raman_active": true, "kinetic_energy": "O 63%, Zr 28%"}, {"frequency_cm-1": 284, "symmetry": "Au", "relative_intensity": 100, "raman_active": false, "kinetic_energy": "O 64%, Zr 32%", "motion": "stretches Zr–O"}, {"frequency_cm-1": 288, "symmetry": "Ag", "relative_intensity": null, "raman_active": true, "kinetic_energy": "O 89%"}, {"frequency_cm-1": 298, "symmetry": "Au", "relative_intensity": 61, "raman_active": false, "kinetic_energy": "O 89%"}, {"frequency_cm-1": 309, "symmetry": "Au", "relative_intensity": 10, "raman_active": false, "kinetic_energy": "O 85%"}, {"frequency_cm-1": 310, "symmetry": "Ag", "relative_intensity": null, "raman_active": true, "kinetic_energy": "O 86%"}, {"frequency_cm-1": 324, "symmetry": "Au", "relative_intensity": 8, "raman_active": false, "kinetic_energy": "O 94%"}, {"frequency_cm-1": 333, "symmetry": "Ag", "relative_intensity": null, "raman_active": true, "kinetic_energy": "O 93%"}, {"frequency_cm-1": 339, "symmetry": "Au", "relative_intensity": 87, "raman_active": false, "kinetic_energy": "O 75%, Zr 25%"}, {"frequency_cm-1": 348, "symmetry": "Au", "relative_intensity": 42, "raman_active": false, "kinetic_energy": "O 79%, Zr 20%"}, {"frequency_cm-1": 350, "symmetry": "Ag", "relative_intensity": null, "raman_active": true, "kinetic_energy": "O 96%"}, {"frequency_cm-1": 360, "symmetry": "Ag", "relative_intensity": null, "raman_active": true, "kinetic_energy": "O 86%"}, {"frequency_cm-1": 373, "symmetry": "Au", "relative_intensity": 24, "raman_active": false, "kinetic_energy": "O 85%", "motion": "stretches Zr–O"}, {"frequency_cm-1": 383, "symmetry": "Ag", "relative_intensity": null, "raman_active": true, "kinetic_energy": "O 97%"}, {"frequency_cm-1": 387, "symmetry": "Au", "relative_intensity": 0, "raman_active": false, "kinetic_energy": "O 96%", "motion": "stretches Zr–O"}, {"frequency_cm-1": 391, "symmetry": "Au", "relative_intensity": 41, "raman_active": false, "kinetic_energy": "O 86%", "motion": "stretches Zr–O"}, {"frequency_cm-1": 397, "symmetry": "Ag", "relative_intensity": null, "raman_active": true, "kinetic_energy": "O 95%"}, {"frequency_cm-1": 413, "symmetry": "Ag", "relative_intensity": null, "raman_active": true, "kinetic_energy": "O 92%"}, {"frequency_cm-1": 435, "symmetry": "Ag", "relative_intensity": null, "raman_active": true, "kinetic_energy": "O 97%", "motion": "stretches Zr–O"}, {"frequency_cm-1": 440, "symmetry": "Au", "relative_intensity": 7, "raman_active": false, "kinetic_energy": "O 98%", "motion": "stretches Zr–O"}, {"frequency_cm-1": 444, "symmetry": "Ag", "relative_intensity": null, "raman_active": true, "kinetic_energy": "O 95%", "motion": "stretches Zr–O"}, {"frequency_cm-1": 460, "symmetry": "Au", "relative_intensity": 25, "raman_active": false, "kinetic_energy": "O 97%", "motion": "stretches Zr–O"}, {"frequency_cm-1": 474, "symmetry": "Au", "relative_intensity": 4, "raman_active": false, "kinetic_energy": "O 98%", "motion": "stretches Zr–O"}, {"frequency_cm-1": 482, "symmetry": "Ag", "relative_intensity": null, "raman_active": true, "kinetic_energy": "O 99%", "motion": "stretches Zr–O"}, {"frequency_cm-1": 496, "symmetry": "Ag", "relative_intensity": null, "raman_active": true, "kinetic_energy": "O 100%", "motion": "stretches Zr–O"}, {"frequency_cm-1": 527, "symmetry": "Au", "relative_intensity": 2, "raman_active": false, "kinetic_energy": "O 97%"}, {"frequency_cm-1": 532, "symmetry": "Au", "relative_intensity": 11, "raman_active": false, "kinetic_energy": "O 96%"}, {"frequency_cm-1": 575, "symmetry": "Ag", "relative_intensity": null, "raman_active": true, "kinetic_energy": "O 98%"}, {"frequency_cm-1": 633, "symmetry": "Ag", "relative_intensity": null, "raman_active": true, "kinetic_energy": "O 99%", "motion": "stretches Zr–O"}, {"frequency_cm-1": 641, "symmetry": "Au", "relative_intensity": 8, "raman_active": false, "kinetic_energy": "O 98%", "motion": "stretches Zr–O"}, {"frequency_cm-1": 687, "symmetry": "Ag", "relative_intensity": null, "raman_active": true, "kinetic_energy": "O 99%", "motion": "stretches Zr–O"}]}, "ground_state": {"method": "r²SCAN", "program": "dft", "energy_above_hull_meV_per_atom": 41, "magnetic_order": "none"}, "notes_on_the_results": {"notes": ["The second strongest line, at 339 cm⁻¹, is 87% as strong as the strongest, so a small error could make them change places.", "The Born charges, as means over directions and each element's atoms, are 4.14 for La, 5.26 for Zr and −2.69 for O. A line's dipole needn't follow from the mean Born charges, since their principal values run from 4.19 to 6.43 for Zr and from −4.51 to −1.45 for O.", "The remaining notes are on the crystal's structure and ground state.", "Learned potentials relaxed some other structures of this formula and put them higher, and DFT didn't calculate them, so one may still be lower."]}, "run_times": {"this_property": ["r²SCAN DFPT Γ-point phonons, permittivity and Born charges with their ground state (19 atoms, 36 k-points, further k-points of its own for the field's response): 63 s on 16 vCPUs (AMD EPYC)."]}}